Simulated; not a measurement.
{"property": "segregation of a dopant, solute or vacancy to a planar fault", "host": "NiAl", "host_structure": "B2", "fault": "antiphase boundary on (1 1 2), with a shift of 1/2[1 1 -1]", "guest": "Si on a site of Al", "series": ["Guests on sites of Al at the antiphase boundary on (1 1 2), with a shift of 1/2[1 1 -1] in B2 NiAl"], "definition": "A segregation energy is that of the cell with the guest at a site, less that with it at the reference, 12.3 Å from the fault's middle. A negative one means that the fault binds the guest.", "method": "r²SCAN, with plane waves and PAW, in a fixed periodic cell of 168 sites, in which the faults lie 25 Å apart and the guest 8.1 Å from its images. The learned potential PET-MAD, which knows no charge, relaxed 15 starts, with the guest or its neighbours pushed off each site. r²SCAN relaxed every atom, from each ideal site, keeping each start's symmetry. The plane waves faded out smoothly about a cutoff of 480 eV, with Gaussian smearing of 0.2 eV, and energies are taken to zero width. It was relaxed on 3×3×1 k-points, and its energy is on 9×7×2. The DFT code's search for lower electronic states ran on each final structure, on the coarser mesh, and included magnetic ones. PBEsol and RPBE repeated the main sites as single points on r²SCAN's structures, at 360 and 360 eV. The structures were scaled by 0.999 for PBEsol and 1.018 for RPBE, which brings the pure host to that functional's own volume. There is no spin–orbit coupling, and no vibration or temperature. Neighbours are listed out to 3.03 Å, or to 1.22 times the nearest one's distance if that is more.", "known_errors": "These segregation energies haven't been checked against measurements. Wider or longer cells, or denser k-meshes, moved the energies of ten substitutional solutes in nonmagnetic elemental metals by 0.005 eV (5%) on average, and at most by 0.02. Larger cells weren't tried in compounds. A search with three times the starts and no symmetry changed one of 13 cases drawn at random, none of them an interstitial, by over 0.01 eV. That was Ni in TiN, by 0.06, which can leave its site in several directions. A metal's expansion is an estimate, corrected by the finer mesh's stress and a guessed stiffness, and can differ by 0.05 Å from its relaxed structure's.", "segregation_energy_on_the_site_nearest_the_fault's_middle_eV": {"r2SCAN": -0.054, "PBEsol": -0.062, "RPBE": -0.082}, "agreement": "The methods agree on the sign. They span 0.028, or 42% of their mean size.", "lowest_site_near_the_fault": {"height_ang": -1.78, "segregation_energy_eV": {"r2SCAN": -0.138, "PBEsol": -0.136, "RPBE": -0.146}}, "sites": [{"height_ang": -0.64, "segregation_energy_eV": {"r2SCAN": -0.054, "PBEsol": -0.062, "RPBE": -0.082}, "r2SCAN": {"without_the_guest": {"neighbours_ang": "2 Ni at 2.422, 1 Ni at 2.462, 1 Ni at 2.471, 1 Ni at 2.496, 1 Al at 2.655, 2 Al at 2.712, 2 Ni at 2.738, 1 Al at 2.740, 2 Al at 3.000", "bader_charge_e": 1.58}, "neighbours_ang": "2 Ni at 2.317, 1 Ni at 2.358, 1 Ni at 2.378, 1 Ni at 2.392, 1 Al at 2.649, 1 Al at 2.680, 2 Al at 2.716, 2 Ni at 2.742", "move_off_the_site_ang": 0.08, "bader_charge_e": -0.23, "segregation_on_the_coarser_mesh_eV": -0.05}}, {"height_ang": -1.78, "segregation_energy_eV": {"r2SCAN": -0.138, "PBEsol": -0.136, "RPBE": -0.146}, "r2SCAN": {"without_the_guest": {"neighbours_ang": "1 Ni at 2.448, 3 Ni at 2.457, 2 Ni at 2.483, 1 Ni at 2.513, 1 Al at 2.655, 2 Al at 2.797, 1 Al at 2.883, 1 Ni at 2.982, 2 Al at 3.000", "bader_charge_e": 1.8}, "neighbours_ang": "1 Ni at 2.337, 1 Ni at 2.346, 2 Ni at 2.357, 2 Ni at 2.391, 1 Ni at 2.401, 1 Al at 2.664, 2 Al at 2.814, 1 Al at 2.828", "move_off_the_site_ang": 0.08, "bader_charge_e": 0.08, "segregation_on_the_coarser_mesh_eV": -0.133}}, {"height_ang": -2.92, "segregation_energy_eV": {"r2SCAN": 0.003}, "r2SCAN": {"without_the_guest": {"neighbours_ang": "1 Ni at 2.468, 4 Ni at 2.478, 2 Ni at 2.495, 1 Ni at 2.602, 1 Al at 2.740, 2 Al at 2.797, 1 Al at 2.849, 2 Al at 2.888", "bader_charge_e": 1.93}, "neighbours_ang": "3 Ni at 2.393, 2 Ni at 2.408, 1 Ni at 2.426, 1 Ni at 2.434, 1 Ni at 2.508, 1 Al at 2.756, 2 Al at 2.816, 1 Al at 2.881, 2 Al at 2.926", "move_off_the_site_ang": 0.02, "bader_charge_e": 0.09, "segregation_on_the_coarser_mesh_eV": 0.007}}, {"height_ang": -11.12, "segregation_energy_eV": {"r2SCAN": -0.003}, "r2SCAN": {"without_the_guest": {"neighbours_ang": "8 Ni at 2.481, 6 Al at 2.863", "bader_charge_e": 1.94}, "neighbours_ang": "3 Ni at 2.400, 5 Ni at 2.404, 2 Al at 2.885, 4 Al at 2.893", "move_off_the_site_ang": 0.0, "bader_charge_e": 0.17, "segregation_on_the_coarser_mesh_eV": 0.001}}, {"height_ang": -12.29, "role": "the reference", "stands_at_eV": 0.0, "r2SCAN": {"without_the_guest": {"neighbours_ang": "8 Ni at 2.481, 6 Al at 2.863", "bader_charge_e": 1.94}, "neighbours_ang": "4 Ni at 2.401, 4 Ni at 2.406, 2 Al at 2.885, 4 Al at 2.892", "move_off_the_site_ang": 0.0, "bader_charge_e": 0.17}}], "relaxation_volume_at_the_reference_from_the_cell's_pressure_r2SCAN_ang3": -2.0, "clean_fault_r2SCAN": {"energy_mJ_per_m2": 826, "expansion_along_the_normal_ang": 0.14, "volume_for_each_site_ang3": 11.81}, "perfect_crystal_r2SCAN": {"space_group": "Pm-3m (221)", "unstrained_cell_to_which_the_indices_refer": {"a_ang": 2.864, "b_ang": 2.864, "c_ang": 2.864, "alpha": 90.0, "beta": 90.0, "gamma": 90.0}, "bulk_modulus_at_fixed_shape_and_sites_GPa": 176}, "structures_r2SCAN": {"about": "The atoms are those nearest the guest, in Å from it, with z along the fault's normal.", "cell_ang": [[8.1, 0.0, 0.0], [0.0, 9.921, 0.0], [-2.025, -2.5, 24.695]], "at_a_height_of_-0.64_ang": ["Si 0.000 0.000 0.000", "Ni 1.983 -0.513 -1.084", "Ni -1.982 -0.514 -1.084", "Ni 0.001 2.349 0.205", "Ni 0.000 1.036 -2.140", "Ni 0.001 -2.387 0.157", "Al 0.000 -0.655 2.567", "Al 0.001 -1.449 -2.254", "Al -1.981 1.179 1.436", "Al 1.982 1.179 1.436", "Ni -2.024 -1.282 1.332", "Ni 2.026 -1.282 1.332", "Al -2.045 2.001 -1.095", "Al 2.047 2.001 -1.095", "Ni 0.000 1.880 2.677", "Al -2.027 -2.983 -1.099", "Al 2.029 -2.983 -1.099", "Al 2.022 0.253 -3.400", "Al -2.021 0.253 -3.400", "Al -4.050 0.076 0.061", "Ni 0.000 -3.109 2.610", "Al 0.001 3.513 -2.230", "Ni 2.020 0.217 3.694", "Ni -2.019 0.217 3.693", "Ni 1.990 3.672 1.310", "Ni -1.989 3.672 1.309", "Ni 0.001 -3.915 -2.192", "Al 2.018 -3.772 1.438", "Al -2.017 -3.773 1.438", "Ni -2.029 -2.227 -3.430"], "at_the_reference": ["Si 0.000 0.000 0.000", "Ni 0.000 0.802 -2.261", "Ni 0.000 -0.802 2.261", "Ni 0.000 2.402 0.000", "Ni 0.000 -2.402 0.000", "Ni -1.966 0.799 1.133", "Ni -1.966 -0.799 -1.133", "Ni 1.966 0.799 1.133", "Ni 1.966 -0.799 -1.133", "Al 0.000 -1.666 -2.355", "Al 0.000 1.666 2.355", "Al -2.043 -1.673 1.179", "Al -2.043 1.673 -1.179", "Al 2.043 -1.673 1.179", "Al 2.043 1.673 -1.179", "Al -2.021 3.297 1.164", "Al 2.021 -3.297 -1.164", "Al -2.021 -0.007 3.496", "Al -2.022 0.007 -3.496", "Al -2.021 -3.297 -1.164", "Al 2.022 -0.007 3.496", "Al 2.021 0.007 -3.496", "Al 2.021 3.297 1.164", "Al 0.000 3.304 -2.331", "Al 0.000 -3.304 2.331", "Al 4.050 0.000 0.000"]}, "run_times": ["r²SCAN relaxation of the perfect crystal, in the DFT code (2 atoms): 16 s on 8 vCPUs (AMD EPYC).", "a search of a boundary's structures on the learned potential PET-MAD (42 atoms): 54 s on 16 vCPUs (AMD EPYC).", "r²SCAN relaxation of a fault, with single points of it and of the perfect crystal, in the DFT code (42 atoms): 952 s on 16 vCPUs (AMD EPYC).", "a search of a guest's sites and forms on the learned potential PET-MAD (168 atoms): 48 s on 16 vCPUs (Intel Xeon).", "r²SCAN runs of the wide cell without a guest, in the DFT code, 2 runs (168 atoms): 507 to 805 s each on 16 vCPUs (Intel Xeon 6975P-C).", "r²SCAN relaxation and single point of a guest at one site, in the DFT code, 5 runs (168 atoms): 999 to 2,053 s each on 32 vCPUs (AMD EPYC 9755, Intel Xeon).", "PBEsol search for the perfect crystal's volume, in the DFT code (2 atoms): 5 s on 8 vCPUs (AMD EPYC).", "PBEsol single points on r²SCAN's structures, in the DFT code, 3 runs (168 atoms): 545 to 1,187 s each on 16 vCPUs (AMD EPYC 9755, Intel Xeon 6975P-C).", "RPBE search for the perfect crystal's volume, in the DFT code (2 atoms): 7 s on 8 vCPUs (AMD EPYC).", "RPBE single points on r²SCAN's structures, in the DFT code (168 atoms): 717 s on 16 vCPUs (Intel Xeon 6975P-C).", "RPBE single points on r²SCAN's structures, in the DFT code, 2 runs (168 atoms): 730 to 776 s each on 32 vCPUs (AMD EPYC 9755)."]}